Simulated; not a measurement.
{"material": "amorphous Sb₂₃Ge₆Se₄₈.₃Te₂₂.₇", "family": "chalcogenide glasses", "design": {"Ge": 6, "As": 0, "Sb": 23, "Si": 0, "Ga": 0, "chalcogens": {"Se": 68, "Te": 32}}, "nominal_atomic_percent": {"Sb": 23, "Ge": 6, "Se": 48.28, "Te": 22.72}, "method": "One small cell of this glass. Two learned potentials were used, both NEPs fitted to r²SCAN-D3. The second is the first, fitted further with 1,739 structures of Sb with S, Se or Te. The second quenched this cell from the melt, at the density of its own larger glasses. The first's quench, which is also among the runs, only gave the glass's own record its density. r²SCAN-D3 in the DFT code relaxed the atoms without spin, with the volume held, and HSE06 was run on the result. A gap lies between a cell's highest filled and lowest empty levels at Γ. The gap without tail states leaves about four orbitals per hundred atoms out of each band. The formation energy is from the elements' crystals, with no correction. The quench is many orders of magnitude faster than any real melt's, and the glass has no hydrogen or pores, so a deposited film may be denser or lighter. This composition may crystallise or unmix when it is really melted. The potentials' structures are approximate, which can leave the gaps a little too narrow, and the second's haven't been compared with measurements.", "check_against_measurements": "None of these values has been checked against measurements.", "atoms_in_the_cell": {"Ge": 4, "Sb": 18, "Se": 38, "Te": 18}, "shows_crystalline_order": false, "formation_energy_ev_per_atom": -0.107, "r2scan_gap_ev": null, "r2scan_gap_without_tail_states_ev": 1.381, "hse06_gap_ev": null, "hse06_gap_without_tail_states_ev": 1.806, "relaxation": {"converged": true, "largest_force_left_ev_per_angstrom": 0.05}, "structure_from_the_learned_potential": {"cubic_cell_side_angstrom": 13.614, "positions_angstrom": {"Ge": [[0.904, 5.896, 2.145], [11.442, 0.159, 5.753], [10.088, 2.575, 8.441], [8.842, 8.529, 5.615]], "Sb": [[5.352, 6.067, 10.801], [8.706, 3.059, 3.771], [12.271, 10.169, 6.552], [4.217, 0.449, 6.401], [5.868, 9.775, 6.206], [3.788, 8.457, 0.666], [0.935, 13.062, 7.618], [8.317, 0.532, 1.126], [6.611, 2.033, 9.705], [6.027, 4.333, 6.349], [1.152, 9.899, 2.97], [6.497, 11.697, 12.603], [11.61, 2.968, 11.948], [5.269, 11.672, 2.64], [5.256, 3.469, 2.643], [7.752, 12.436, 8.06], [2.983, 6.773, 5.407], [2.454, 4.801, 12.757]], "Se": [[13.556, 5.776, 0.025], [2.048, 1.719, 7.23], [10.099, 13.524, 3.723], [8.078, 1.538, 7.453], [1.569, 5.08, 6.845], [1.265, 9.23, 0.504], [10.942, 1.193, 10.156], [5.467, 13.319, 9.179], [10.649, 9.655, 4.577], [4.185, 11.509, 0.244], [2.99, 11.786, 6.704], [3.314, 5.993, 1.817], [10.581, 13.443, 13.488], [10.817, 12.227, 7.501], [7.052, 8.796, 4.112], [0.199, 7.566, 3.693], [9.344, 6.587, 1.622], [6.66, 1.428, 3.667], [7.976, 9.323, 7.716], [4.767, 3.419, 8.57], [3.116, 7.178, 11.727], [3.959, 3.617, 4.902], [12.806, 4.63, 10.292], [3.75, 9.461, 3.4], [8.976, 3.115, 1.201], [5.118, 4.036, 12.353], [7.705, 11.091, 1.184], [6.914, 7.774, 12.114], [6.577, 0.682, 12.797], [9.102, 4.633, 9.266], [13.574, 13.011, 5.11], [0.479, 3.99, 3.558], [7.095, 5.182, 3.699], [2.063, 8.746, 6.908], [11.344, 8.39, 8.287], [9.334, 6.183, 5.891], [6.76, 12.244, 5.657], [5.126, 6.695, 6.927]], "Te": [[1.432, 3.446, 10.383], [10.666, 8.598, 0.921], [6.837, 6.936, 0.873], [2.964, 10.654, 10.721], [0.361, 2.194, 1.768], [10.993, 7.877, 11.894], [1.461, 6.925, 8.59], [0.625, 13.461, 12.684], [11.682, 6.329, 6.843], [11.667, 2.709, 6.384], [11.676, 12.494, 1.974], [3.033, 1.487, 1.368], [3.039, 13.434, 3.61], [0.405, 9.933, 10.017], [9.034, 4.209, 11.818], [9.818, 10.163, 10.964], [12.356, 11.628, 11.417], [2.573, 13.415, 10.746]]}}, "structure_relaxed_by_dft": {"cubic_cell_side_angstrom": 13.614, "positions_angstrom": {"Ge": [[0.974, 5.984, 2.133], [11.645, 0.243, 6.065], [9.959, 2.458, 8.625], [9.062, 8.453, 5.514]], "Sb": [[5.263, 6.169, 10.583], [8.763, 3.473, 3.288], [12.289, 10.152, 7.116], [4.508, 0.489, 6.922], [5.997, 9.742, 6.027], [3.806, 8.408, 0.467], [1.148, 12.567, 7.326], [8.138, 13.175, 0.879], [6.736, 2.62, 9.91], [6.119, 4.361, 6.255], [1.24, 9.893, 2.815], [6.72, 10.976, 12.024], [11.271, 2.854, 12.212], [5.143, 11.572, 2.403], [5.337, 3.73, 2.627], [7.748, 12.511, 8.183], [3.09, 6.733, 5.511], [2.104, 4.763, 12.685]], "Se": [[13.557, 5.88, 13.601], [2.145, 1.279, 7.821], [9.89, 0.218, 4.434], [8.196, 1.381, 7.394], [1.719, 4.997, 6.878], [1.343, 9.221, 0.341], [10.741, 1.078, 10.398], [5.397, 13.169, 9.222], [10.962, 9.732, 4.84], [4.336, 11.466, 0.013], [3.311, 11.807, 6.122], [3.331, 6.061, 1.761], [10.736, 13.577, 0.663], [11.075, 12.377, 7.884], [7.351, 8.967, 3.95], [0.253, 7.621, 3.68], [9.645, 6.612, 1.104], [6.806, 1.854, 3.823], [8.02, 9.128, 7.556], [4.792, 3.355, 8.34], [3.02, 7.112, 11.663], [3.949, 3.807, 4.871], [11.998, 4.761, 10.624], [3.801, 9.364, 3.235], [7.974, 2.742, 0.876], [5.342, 3.97, 11.875], [7.946, 10.557, 0.642], [7.041, 7.634, 11.818], [7.274, 13.544, 12.084], [8.677, 4.413, 9.143], [13.612, 13.193, 4.987], [0.531, 3.999, 3.346], [7.139, 5.517, 3.57], [2.14, 8.676, 7.145], [10.954, 8.323, 8.402], [9.689, 6.186, 5.577], [6.876, 12.238, 5.753], [5.303, 6.75, 6.898]], "Te": [[0.753, 3.86, 10.294], [11.014, 8.698, 0.762], [7.098, 6.991, 0.721], [2.543, 11.411, 10.178], [0.617, 2.262, 1.412], [10.888, 8.398, 11.603], [1.057, 6.801, 8.574], [0.932, 13.04, 13.422], [12.005, 6.478, 6.96], [11.876, 2.752, 6.906], [10.688, 12.06, 2.8], [3.285, 1.563, 1.258], [3.258, 13.469, 3.511], [0.118, 10.043, 10.528], [8.715, 3.976, 12.351], [9.54, 10.647, 10.762], [12.296, 11.79, 12.386], [1.706, 0.344, 10.915]]}}, "notes_on_the_results": {"why_null": "Values of r2scan_gap_ev and hse06_gap_ev that aren't known to be sound are left out."}, "run_times": ["the first learned potential's quench at 0.5 K/ps in LAMMPS, 4 melts to a run, 4 runs (400 to 401 atoms): 5,556 to 7,801 s each on 4 vCPUs (AMD EPYC, Intel Xeon).", "the second learned potential's quench at 0.5 K/ps in LAMMPS, 16 melts to a run: 8,188 s on 16 vCPUs (AMD EPYC).", "the second learned potential's quench of small cells in LAMMPS, 6 cells to a run: 98 s on 8 vCPUs (AMD EPYC).", "r²SCAN-D3 relaxation of the atoms in the DFT code, 6 cells to a run: 742 s on 16 vCPUs (Intel Xeon).", "HSE06 single point, 6 cells to a run: 480 s on 16 vCPUs (Intel Xeon).", "r²SCAN-D3 single point, 6 cells to a run: 118 s on 16 vCPUs (Intel Xeon)."]}